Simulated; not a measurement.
{"subject": "Diffusion of Cu along the Σ3 (111)[1-10] symmetric tilt boundary of Ir (fcc)", "series": ["Solutes and the host's own atoms diffusing along the Σ3 (111)[1-10] symmetric tilt boundary of Ir (fcc), in which the moving element changes", "Diffusion of Cu along grain boundaries of Ir (fcc), in which the boundary changes", "Diffusion of Cu along the Σ3 (111)[1-10] symmetric tilt boundary of metals, in which the host changes"], "method": "Plane-wave PAW r²SCAN, at a cutoff of 570 eV, with no spin–orbit coupling, zero-point energy, tunnelling or entropy. The periodic cell has 144 sites and one defect, 9.4 Å from its images. Its size is fixed, as are the atoms at its second boundary, 13.3 Å away. The perfect crystal's cell has 108 sites, and meshes that are about as dense. A learned potential proposed the defect's forms and the hops between them, some of several atoms at once, within about 4.5 Å of the boundary. An optimiser of ours then relaxed on r²SCAN's forces the forms that might be lowest, and the forms and saddles of the lowest routes, aiming at 0.03 eV/Å, on 6 k-points and with a Gaussian smearing of 0.25 eV. Those runs had no spin. It passed by those of the host's hops that the potential, corrected by the case's DFT results, put about 0.3 eV or more under their route's top. Hops in which atoms pass from site to site in a ring round the cell were left out. Each relaxed hop was traced from end to end, in steps that move no atom by more than about 1 Å, so a short one may have no points but its ends and its top. No frequencies were calculated. Each energy is a single point on 30 k-points, with a search for lower electronic states, extrapolated from a smearing of 0.15 eV. There the program solves a few k-points and interpolates to the rest, and the search's trials take a coarser mesh. The other methods are such single points on r²SCAN's deciding structures, on 30 k-points, scaled to their own volume of Ir: PBEsol (360 eV, lengths × 0.9959) and RPBE (360 eV, lengths × 1.011). Lengths, charges and moments are r²SCAN's. A route is a chain of hops that carries Cu on without end, at least partly along the named direction, and its migration barrier is its highest point over that defect's lowest form. A guest and its vacancy or extra atom travel together, within about half the cell's width, so routes on which they part are left out. Each activation energy counts from the lowest state in its own cell, so where the boundary binds the mover it can have a higher one than the crystal and still carry more. An activation energy adds the cost of forming that defect from the lowest state of Cu in the same cell, with the host's atoms taken from or given to the perfect crystal.", "known_errors": "In random cases without a gap, a second search, twice as hard and on another potential, changed the easiest direction's value by 0.03 eV on average (2% of the mean value), and by over 0.1 eV in 4 of 32, and the other direction's by 0.02 eV on average (1% of the mean value), and by over 0.1 eV in 3 of 32. In tests, mostly of metals' grain boundaries, a new search in a cell of about twice the area changed the easiest direction's value by 0.15 eV on average (8% of the mean value), and by over 0.1 eV in 7 of 12, and the other direction's by 0.13 eV on average (6% of the mean value), and by over 0.1 eV in 3 of 11. One ordered boundary or interface at 0 K isn't a real one, which is more disordered and has many routes.", "lab_check": "This sort missed its lab check, of activation energies in metals. Differences between guests in one metal were off by 0.41 eV, or 148% of their measured size. Differences between metals' self-diffusion were off by 0.50 eV, or 54% of their measured size. Most guests' measurements are of the triple product, which includes segregation, and were compared with the route's top over the guest in the perfect crystal. The median of three of our higher-energy boundaries stood for a polycrystal. Each was taken in its easiest direction, though a real polycrystal needs the harder ones too.", "clean_boundary": {"method": "r²SCAN", "crystal": "fcc", "sigma": 3, "disorientation_deg": 60.0, "excess_volume_A": 0.0, "work_of_separation_J_m2": 4.87, "roomiest_hole_radius_A": 1.93, "roomiest_hole_radius_in_the_bulk_A": 1.92, "repeat_in_coincidence_cells": 1, "found_by": "A search of 3,887 trials on interatomic potentials, ranked by the learned PET-MAD, varied the grains' slide, the boundary's number of atoms and its repeat, at the crystal's composition. r²SCAN relaxed the lowest candidates, and this is the lowest of those that ended soundly, or the simplest that ties with it."}, "in_the_perfect_crystal": [{"defect": "Cu on a site", "searched": {"PET-MAD": {"starts": 5, "forms": 1}, "r²SCAN": {"forms": 1}}, "forms": [{"form": "A", "Cu": {"neighbours_A": {"Ir": [2.71, 2.71, 2.71, 2.71, 2.71, 2.71, 2.72, 2.72, 2.72, 2.72, 2.72, 2.72]}, "next_atom_beyond_those_A": 3.83, "Voronoi_volume_A3": 14.2, "from_the_nearest_Ir_site_A": 0.0, "Bader_charge_e": 0.39}, "over_the_lowest_form_eV": {"r²SCAN": 0.0}}], "lowest_form_over_the_lowest_state_of_Cu_here_eV": {"r²SCAN": 0.0, "PBEsol": 0.0, "RPBE": 0.0}}, {"defect": "Cu in place of Ir, with one Ir vacancy", "searched": {"PET-MAD": {"starts": 20, "forms": 4, "paths": 6}, "r²SCAN": {"forms": 3, "paths": 2}}, "forms": [{"form": "A", "Cu": {"neighbours_A": {"Ir": [2.71, 2.71, 2.71, 2.71, 2.71, 2.72, 2.72, 2.72, 2.72, 2.72, 2.73, 2.73]}, "next_atom_beyond_those_A": 3.83, "Voronoi_volume_A3": 14.2, "from_the_nearest_Ir_site_A": 0.01, "Bader_charge_e": 0.39}, "emptiest_Ir_site_before_it_was_emptied": {"neighbours_A": {"Ir": [2.72, 2.72, 2.72, 2.72, 2.72, 2.72, 2.72, 2.72, 2.72, 2.72, 2.72, 2.72]}, "next_atom_beyond_those_A": 3.84, "Voronoi_volume_A3": 14.2}, "nearest_atom_to_that_site_now_A": 2.67, "Cu_to_that_A": 4.7, "over_the_lowest_form_eV": {"r²SCAN": 0.0}}, {"form": "B", "Cu": {"neighbours_A": {"Ir": [2.67, 2.67, 2.67, 2.67, 2.69, 2.69, 2.75, 2.75, 2.75, 2.75, 2.8]}, "next_atom_beyond_those_A": 3.74, "Voronoi_volume_A3": 15.4, "from_the_nearest_Ir_site_A": 0.09, "Bader_charge_e": 0.38}, "emptiest_Ir_site_before_it_was_emptied": {"neighbours_A": {"Ir": [2.72, 2.72, 2.72, 2.72, 2.72, 2.72, 2.72, 2.72, 2.72, 2.72, 2.72, 2.72]}, "next_atom_beyond_those_A": 3.84, "Voronoi_volume_A3": 14.2}, "nearest_atom_to_that_site_now_A": 2.63, "Cu_to_that_A": 2.63, "over_the_lowest_form_eV": {"r²SCAN": 0.06}}], "lowest_form_over_the_lowest_state_of_Cu_here_eV": {"r²SCAN": 1.66, "PBEsol": 1.9, "RPBE": 1.57}, "main_hops": [{"hop": 1, "between_forms": ["B", "B"], "atoms_that_move_A": [["Cu", 2.54]], "Cu_at_the_top": {"neighbours_A": {"Ir": [2.43, 2.43, 2.43, 2.43]}, "next_atom_beyond_those_A": 2.98, "Voronoi_volume_A3": 17.5, "Bader_charge_e": 0.39}, "top_over_its_two_ends_eV": {"r²SCAN": [0.8, 0.8]}, "top_over_the_lowest_form_eV": {"r²SCAN": 0.86}}, {"hop": 2, "between_forms": ["B", "B"], "atoms_that_move_A": [["Ir", 2.68]], "Ir_at_the_top": {"neighbours_A": {"Cu": [2.42], "Ir": [2.45, 2.5, 2.55, 2.78, 2.78, 3.09, 3.09]}, "next_atom_beyond_those_A": 3.49, "Voronoi_volume_A3": 17.7, "Bader_charge_e": 0.03}, "top_over_its_two_ends_eV": {"r²SCAN": [2.3, 2.3]}, "top_over_the_lowest_form_eV": {"r²SCAN": 2.36}}], "lowest_route_in_any_direction": {"hops_in_a_repeat": 4, "repeat_A": 2.72, "highest_hop": 2, "migration_barrier_eV": {"r²SCAN": 2.36, "PBEsol": 2.46, "RPBE": 2.24}}}, {"defect": "Cu as an interstitial, or on a site beside an interstitial Ir atom", "not_calculated": "The learned potential put this defect's forms, and any routes that it found, over 1 eV above another's."}], "at_the_boundary": [{"defect": "Cu on a site", "searched": {"PET-MAD": {"starts": 15, "forms": 3}, "r²SCAN": {"forms": 3}}, "forms": [{"form": "A", "Cu": {"height_A": 0.0, "neighbours_A": {"Ir": [2.71, 2.72, 2.72, 2.72, 2.72, 2.72, 2.72, 2.72, 2.72, 2.72, 2.72, 2.72]}, "next_atom_beyond_those_A": 3.83, "Voronoi_volume_A3": 14.2, "from_the_nearest_Ir_site_A": 0.0, "Bader_charge_e": 0.39}, "over_the_lowest_form_eV": {"r²SCAN": 0.0}}], "lowest_form_over_the_lowest_state_of_Cu_here_eV": {"r²SCAN": 0.0, "PBEsol": 0.0, "RPBE": 0.0}}, {"defect": "Cu in place of Ir, with one Ir vacancy", "searched": {"PET-MAD": {"starts": 59, "forms": 27, "paths": 57}, "r²SCAN": {"forms": 5, "paths": 2}}, "forms": [{"form": "A", "Cu": {"height_A": 0.0, "neighbours_A": {"Ir": [2.65, 2.67, 2.67, 2.68, 2.69, 2.69, 2.75, 2.75, 2.76, 2.76, 2.81]}, "next_atom_beyond_those_A": 3.73, "Voronoi_volume_A3": 15.4, "from_the_nearest_Ir_site_A": 0.09, "Bader_charge_e": 0.37}, "emptiest_Ir_site_before_it_was_emptied": {"height_A": 0.0, "neighbours_A": {"Ir": [2.72, 2.72, 2.72, 2.72, 2.72, 2.72, 2.73, 2.73, 2.73, 2.73, 2.73, 2.73]}, "next_atom_beyond_those_A": 3.85, "Voronoi_volume_A3": 14.3}, "nearest_atom_to_that_site_now_A": 2.63, "Cu_to_that_A": 2.63, "over_the_lowest_form_eV": {"r²SCAN": 0.0}}, {"form": "B", "Cu": {"height_A": 0.0, "neighbours_A": {"Ir": [2.7, 2.7, 2.7, 2.71, 2.71, 2.71, 2.72, 2.72, 2.72, 2.72, 2.74, 2.74]}, "next_atom_beyond_those_A": 3.83, "Voronoi_volume_A3": 14.2, "from_the_nearest_Ir_site_A": 0.01, "Bader_charge_e": 0.38}, "emptiest_Ir_site_before_it_was_emptied": {"height_A": 0.0, "neighbours_A": {"Ir": [2.72, 2.72, 2.72, 2.72, 2.72, 2.72, 2.73, 2.73, 2.73, 2.73, 2.73, 2.73]}, "next_atom_beyond_those_A": 3.85, "Voronoi_volume_A3": 14.3}, "nearest_atom_to_that_site_now_A": 2.67, "Cu_to_that_A": 4.7, "over_the_lowest_form_eV": {"r²SCAN": 0.04}}, {"form": "C", "Cu": {"height_A": 0.01, "neighbours_A": {"Ir": [2.71, 2.71, 2.71, 2.71, 2.72, 2.72, 2.72, 2.72, 2.72, 2.73, 2.73, 2.73]}, "next_atom_beyond_those_A": 3.82, "Voronoi_volume_A3": 14.2, "from_the_nearest_Ir_site_A": 0.01, "Bader_charge_e": 0.38}, "emptiest_Ir_site_before_it_was_emptied": {"height_A": 2.23, "neighbours_A": {"Ir": [2.71, 2.71, 2.71, 2.72, 2.72, 2.72, 2.72, 2.72, 2.72, 2.73, 2.73, 2.73]}, "next_atom_beyond_those_A": 3.84, "Voronoi_volume_A3": 14.2}, "nearest_atom_to_that_site_now_A": 2.66, "Cu_to_that_A": 4.71, "over_the_lowest_form_eV": {"r²SCAN": 0.08}}], "lowest_form_over_the_lowest_state_of_Cu_here_eV": {"r²SCAN": 1.4, "PBEsol": 1.64, "RPBE": 1.32}, "main_hops": [{"hop": 1, "between_forms": ["A", "A"], "atoms_that_move_A": [["Cu", 2.53]], "Cu_at_the_top": {"height_A": 0.0, "neighbours_A": {"Ir": [2.38, 2.45, 2.45, 2.47, 2.93, 2.93, 2.93, 2.93]}, "next_atom_beyond_those_A": 3.51, "Voronoi_volume_A3": 17.3, "Bader_charge_e": 0.39}, "top_over_its_two_ends_eV": {"r²SCAN": [0.75, 0.75]}, "top_over_the_lowest_form_eV": {"r²SCAN": 0.75}}, {"hop": 2, "between_forms": ["A", "A"], "atoms_that_move_A": [["Ir", 2.65]], "Ir_at_the_top": {"height_A": 0.0, "neighbours_A": {"Ir": [2.43, 2.46, 2.46, 2.91, 2.91, 2.92, 2.92], "Cu": [2.53]}, "next_atom_beyond_those_A": 3.54, "Voronoi_volume_A3": 17.6, "Bader_charge_e": 0.02}, "top_over_its_two_ends_eV": {"r²SCAN": [2.05, 2.05]}, "top_over_the_lowest_form_eV": {"r²SCAN": 2.05}}], "lowest_route_along_[1-10]": {"hops_in_a_repeat": 4, "repeat_A": {"[1-10]": 1.36, "[11-2]": 2.35}, "highest_hop": 2, "migration_barrier_eV": {"r²SCAN": 2.05, "PBEsol": 2.16, "RPBE": 1.93}}, "lowest_route_along_[11-2]": {"hops_in_a_repeat": 4, "repeat_A": {"[1-10]": 1.36, "[11-2]": 2.35}, "highest_hop": 2, "migration_barrier_eV": {"r²SCAN": 2.05, "PBEsol": 2.16, "RPBE": 1.93}}}, {"defect": "Cu as an interstitial, or on a site beside an interstitial Ir atom", "not_calculated": "The learned potential put this defect's forms, and any routes that it found, over 1 eV above another's."}], "result": {"in the perfect crystal": {"carried_in_r²SCAN_by": "Cu in place of Ir, with one Ir vacancy", "activation_energy_eV": {"r²SCAN": 4.02, "PBEsol": 4.36, "RPBE": 3.81}}, "along [1-10]": {"carried_in_r²SCAN_by": "Cu in place of Ir, with one Ir vacancy", "activation_energy_eV": {"r²SCAN": 3.45, "PBEsol": 3.8, "RPBE": 3.25}}, "along [11-2]": {"carried_in_r²SCAN_by": "Cu in place of Ir, with one Ir vacancy", "activation_energy_eV": {"r²SCAN": 3.45, "PBEsol": 3.8, "RPBE": 3.25}}, "segregation_energy_eV_negative_if_bound": {"r²SCAN": -0.22, "PBEsol": -0.22, "RPBE": -0.2}, "easiest_top_over_the_lowest_state_in_the_perfect_crystal_eV": {"r²SCAN": 3.23, "PBEsol": 3.58, "RPBE": 3.05}, "easiest_direction_less_the_perfect_crystal_eV": {"r²SCAN": -0.57, "PBEsol": -0.57, "RPBE": -0.56}, "agreement": "The methods agree on the sign. In r²SCAN, PBEsol and RPBE the activation energy is lower along the boundary. They span 0.01 eV, or 2% of the largest.", "with_the_segregation_energy_counted": {"about": "That difference plus the segregation energy is the change in the activation energy of the flux of Cu, while it's dilute and in equilibrium with the perfect crystal. A strongly bound one soon fills its sites, and then gains less.", "easiest_direction_less_the_perfect_crystal_eV": {"r²SCAN": -0.79, "PBEsol": -0.79, "RPBE": -0.76}, "agreement": "The methods agree on the sign. In r²SCAN, PBEsol and RPBE that flux has a lower activation energy along the boundary. They span 0.03 eV, or 4% of the largest."}, "log10_rates": {"about": "The common logarithm of (kT/h) exp(−E/kT), per second, with that activation energy as E. The prefactor is assumed, and entropies and correlation are left out, so it may be off by a few powers of ten.", "at_100_C": {"easiest direction": {"r²SCAN": -33.7, "PBEsol": -38.4, "RPBE": -31.0, "spread": 7.4}, "perfect crystal": {"r²SCAN": -41.4, "PBEsol": -46.0, "RPBE": -38.6, "spread": 7.4}}, "at_400_C": {"easiest direction": {"r²SCAN": -12.7, "PBEsol": -15.3, "RPBE": -11.2, "spread": 4.1}, "perfect crystal": {"r²SCAN": -17.0, "PBEsol": -19.5, "RPBE": -15.4, "spread": 4.1}}}}, "structures": {"of": "Cu in place of Ir, with one Ir vacancy, at the boundary, relaxed in r²SCAN", "cell_A": [[8.1564, -4.7091, 0.0], [8.1564, 4.7091, 0.0], [0.0, 0.0, 26.646]], "boundary_at_z_A": 13.32, "symbols": "Ir Ir Ir Ir Ir Ir Ir Ir Ir Ir Ir Ir Ir Ir Ir Ir Ir Ir Ir Ir Ir Ir Ir Ir Ir Ir Ir Ir Ir Ir Ir Ir Ir Ir Ir Ir Ir Ir Ir Ir Ir Ir Ir Ir Ir Ir Ir Ir Ir Ir Ir Ir Ir Ir Ir Ir Ir Ir Ir Ir Ir Ir Ir Ir Ir Ir Ir Ir Ir Ir Ir Ir Ir Ir Ir Ir Ir Ir Ir Ir Ir Ir Ir Ir Ir Ir Ir Ir Ir Ir Ir Ir Ir Ir Ir Ir Ir Ir Ir Ir Ir Ir Ir Ir Ir Ir Ir Ir Ir Ir Ir Ir Ir Ir Ir Ir Ir Ir Ir Ir Ir Ir Ir Ir Ir Ir Ir Ir Ir Ir Ir Ir Ir Ir Ir Ir Ir Ir Ir Ir Ir Ir Cu", "lowest_form_A": [[0.68, 1.18, 0.0], [3.4, 1.18, 0.0], [4.76, 3.53, 0.0], [4.76, -1.18, 0.0], [6.12, 1.18, 0.0], [7.48, 3.53, 0.0], [7.48, -1.18, 0.0], [8.84, 1.18, 0.0], [10.2, 3.53, 0.0], [10.2, -1.18, 0.0], [11.56, 1.18, 0.0], [14.27, 1.18, 0.0], [2.04, 0.39, 2.23], [2.04, 1.96, 4.45], [0.68, 1.18, 6.67], [2.04, 0.39, 8.9], [2.06, 1.96, 11.12], [2.06, 1.96, 15.53], [2.04, 0.4, 17.74], [0.68, 1.18, 19.97], [2.04, 1.96, 22.2], [2.04, 0.39, 24.42], [4.76, 0.39, 2.23], [4.76, 1.96, 4.45], [3.4, 1.18, 6.67], [4.75, 0.39, 8.9], [4.74, 1.95, 11.14], [4.74, 1.95, 15.51], [4.75, 0.4, 17.74], [3.4, 1.18, 19.97], [4.76, 1.96, 22.2], [4.76, 0.39, 24.41], [6.12, 2.75, 2.24], [6.12, 4.32, 4.45], [4.75, 3.53, 6.68], [6.12, 2.75, 8.9], [6.13, 4.32, 11.11], [4.75, 3.51, 13.32], [6.13, 4.32, 15.53], [6.12, 2.75, 17.74], [4.75, 3.53, 19.97], [6.12, 4.32, 22.2], [6.12, 2.75, 24.41], [6.12, -1.96, 2.24], [6.12, -0.39, 4.45], [4.76, -1.18, 6.68], [6.12, -1.96, 8.9], [6.1, -0.38, 11.12], [4.75, -1.15, 13.32], [6.1, -0.38, 15.53], [6.11, -1.96, 17.74], [4.76, -1.18, 19.97], [6.12, -0.39, 22.2], [6.12, -1.96, 24.41], [7.48, 0.39, 2.24], [7.48, 1.96, 4.45], [6.12, 1.18, 6.67], [7.47, 0.39, 8.9], [7.48, 1.97, 11.11], [6.1, 1.17, 13.32], [7.48, 1.97, 15.53], [7.47, 0.39, 17.74], [6.12, 1.18, 19.98], [7.48, 1.96, 22.2], [7.48, 0.39, 24.41], [8.84, 2.75, 2.24], [8.84, 4.32, 4.45], [7.47, 3.53, 6.68], [8.84, 2.75, 8.9], [8.86, 4.33, 11.12], [7.48, 3.54, 13.32], [8.86, 4.33, 15.52], [8.84, 2.75, 17.74], [7.47, 3.53, 19.96], [8.84, 4.32, 22.2], [8.84, 2.75, 24.41], [8.84, -1.96, 2.23], [8.84, -0.39, 4.45], [7.48, -1.18, 6.68], [8.84, -1.96, 8.9], [8.84, -0.42, 11.12], [7.48, -1.18, 13.32], [8.84, -0.42, 15.53], [8.84, -1.96, 17.74], [7.48, -1.18, 19.96], [8.84, -0.39, 22.2], [8.84, -1.96, 24.41], [10.2, 0.39, 2.24], [10.2, 1.96, 4.45], [8.84, 1.18, 6.68], [10.2, 0.39, 8.9], [10.2, 1.96, 11.11], [8.85, 1.18, 13.32], [10.2, 1.96, 15.54], [10.2, 0.39, 17.75], [8.84, 1.18, 19.96], [10.2, 1.96, 22.2], [10.2, 0.39, 24.41], [11.56, 2.75, 2.24], [11.56, 4.32, 4.45], [10.2, 3.53, 6.67], [11.55, 2.75, 8.9], [11.54, 4.35, 11.15], [10.21, 3.53, 13.32], [11.54, 4.35, 15.5], [11.55, 2.75, 17.74], [10.2, 3.53, 19.98], [11.56, 4.32, 22.2], [11.56, 2.75, 24.41], [11.56, -1.96, 2.23], [11.56, -0.39, 4.45], [10.2, -1.18, 6.67], [11.56, -1.97, 8.9], [11.56, -0.42, 11.12], [10.21, -1.21, 13.32], [11.56, -0.42, 15.52], [11.56, -1.96, 17.74], [10.2, -1.18, 19.98], [11.56, -0.39, 22.2], [11.56, -1.96, 24.41], [12.92, 0.39, 2.24], [12.92, 1.96, 4.45], [11.56, 1.18, 6.68], [12.92, 0.39, 8.9], [12.91, 1.96, 11.11], [11.54, 1.17, 13.32], [12.91, 1.96, 15.53], [12.92, 0.39, 17.74], [11.56, 1.18, 19.96], [12.92, 1.96, 22.2], [12.91, 0.39, 24.41], [15.63, 0.39, 2.23], [15.63, 1.96, 4.45], [14.28, 1.18, 6.67], [15.64, 0.4, 8.9], [15.64, 1.96, 11.12], [14.28, 1.17, 13.32], [15.64, 1.96, 15.53], [15.64, 0.4, 17.74], [14.28, 1.18, 19.97], [15.63, 1.96, 22.2], [15.63, 0.39, 24.41], [0.77, 1.18, 13.32]], "top_of_the_easiest_route_A": [[0.68, 1.18, 0.0], [3.4, 1.18, 0.0], [4.76, 3.53, 0.0], [4.76, -1.18, 0.0], [6.12, 1.18, 0.0], [7.48, 3.53, 0.0], [7.48, -1.18, 0.0], [8.84, 1.18, 0.0], [10.2, 3.53, 0.0], [10.2, -1.18, 0.0], [11.56, 1.18, 0.0], [14.27, 1.18, 0.0], [2.04, 0.39, 2.23], [2.04, 1.96, 4.44], [0.68, 1.18, 6.66], [2.04, 0.39, 8.88], [2.0, 1.94, 11.05], [2.0, 1.94, 15.59], [2.04, 0.39, 17.76], [0.68, 1.18, 19.99], [2.04, 1.96, 22.2], [2.04, 0.39, 24.42], [4.76, 0.39, 2.24], [4.76, 1.96, 4.45], [3.4, 1.18, 6.67], [4.76, 0.4, 8.91], [4.73, 1.96, 11.17], [4.73, 1.96, 15.47], [4.76, 0.4, 17.74], [3.4, 1.18, 19.98], [4.76, 1.96, 22.2], [4.76, 0.39, 24.41], [6.12, 2.75, 2.24], [6.12, 4.32, 4.45], [4.75, 3.53, 6.68], [6.11, 2.75, 8.91], [6.16, 4.34, 11.1], [4.92, 3.62, 13.32], [6.16, 4.34, 15.55], [6.11, 2.75, 17.74], [4.75, 3.53, 19.97], [6.12, 4.32, 22.2], [6.12, 2.75, 24.41], [6.12, -1.96, 2.24], [6.12, -0.39, 4.45], [4.76, -1.18, 6.68], [6.12, -1.96, 8.9], [6.1, -0.38, 11.12], [4.78, -1.14, 13.32], [6.1, -0.39, 15.53], [6.12, -1.96, 17.75], [4.76, -1.18, 19.96], [6.12, -0.39, 22.2], [6.12, -1.96, 24.41], [7.48, 0.39, 2.24], [7.48, 1.96, 4.45], [6.12, 1.17, 6.68], [7.48, 0.39, 8.9], [7.47, 1.96, 11.11], [6.13, 1.15, 13.32], [7.47, 1.96, 15.53], [7.48, 0.39, 17.75], [6.12, 1.17, 19.96], [7.48, 1.96, 22.2], [7.48, 0.39, 24.41], [8.84, 2.75, 2.24], [8.83, 4.32, 4.45], [7.47, 3.53, 6.68], [8.84, 2.74, 8.9], [8.86, 4.31, 11.1], [7.51, 3.55, 13.32], [8.86, 4.31, 15.54], [8.84, 2.74, 17.75], [7.47, 3.53, 19.97], [8.84, 4.32, 22.2], [8.83, 2.75, 24.41], [8.84, -1.96, 2.23], [8.84, -0.39, 4.45], [7.48, -1.18, 6.66], [8.84, -1.96, 8.88], [8.84, -0.4, 11.13], [7.52, -1.16, 13.32], [8.84, -0.4, 15.52], [8.83, -1.96, 17.76], [7.48, -1.18, 19.98], [8.84, -0.39, 22.2], [8.84, -1.96, 24.42], [10.2, 0.39, 2.23], [10.2, 1.96, 4.45], [8.84, 1.18, 6.68], [10.2, 0.39, 8.91], [10.2, 1.94, 11.12], [8.88, 1.18, 13.32], [10.2, 1.94, 15.53], [10.2, 0.39, 17.74], [8.84, 1.18, 19.96], [10.2, 1.96, 22.2], [10.19, 0.39, 24.41], [11.55, 2.75, 2.24], [11.55, 4.32, 4.45], [10.2, 3.53, 6.66], [11.55, 2.75, 8.9], [11.55, 4.32, 11.12], [10.24, 3.56, 13.32], [11.55, 4.32, 15.52], [11.55, 2.75, 17.75], [10.2, 3.53, 19.98], [11.55, 4.32, 22.2], [11.55, 2.75, 24.41], [11.55, -1.96, 2.23], [11.56, -0.39, 4.45], [10.2, -1.18, 6.67], [11.55, -1.97, 8.9], [11.54, -0.42, 11.17], [10.96, -2.3, 13.32], [11.54, -0.42, 15.47], [11.55, -1.96, 17.75], [10.2, -1.18, 19.98], [11.56, -0.39, 22.2], [11.55, -1.96, 24.42], [12.91, 0.39, 2.24], [12.91, 1.96, 4.45], [11.56, 1.18, 6.68], [12.92, 0.38, 8.91], [12.91, 1.96, 11.11], [11.54, 1.2, 13.32], [12.91, 1.96, 15.53], [12.92, 0.38, 17.74], [11.56, 1.18, 19.96], [12.91, 1.96, 22.2], [12.91, 0.39, 24.41], [15.63, 0.39, 2.23], [15.63, 1.96, 4.45], [14.27, 1.17, 6.68], [15.64, 0.4, 8.89], [15.64, 1.99, 11.11], [14.3, 1.19, 13.32], [15.64, 1.99, 15.54], [15.64, 0.4, 17.76], [14.27, 1.17, 19.97], [15.63, 1.96, 22.2], [15.63, 0.39, 24.41], [0.62, 1.14, 13.32]]}, "run_times": ["search for forms and paths on the learned potential PET-MAD, 11 runs (107 to 144 atoms): 2 to 801 s each on 8 vCPUs (AMD EPYC, Intel Xeon).", "search for forms and paths on the learned potential PET-MAD, 2 runs (143 to 145 atoms): 277 to 1,266 s each on 16 vCPUs (AMD EPYC).", "force constants on the learned potential PET-MAD, from which DFT's optimiser starts, 7 runs (143 to 144 atoms): 37 to 111 s each on 8 vCPUs (AMD EPYC, Intel Xeon).", "r²SCAN relaxations of forms, paths and saddles in the DFT code, 7 runs (143 to 144 atoms): 16 to 47 s each on one H100.", "r²SCAN single point, with a search for lower electronic states, in the DFT code, 6 runs (143 to 144 atoms): 73 to 93 s each on one H100.", "PBEsol stresses of the perfect crystal, for its lattice, in the DFT code (1 atoms): 5 s on 16 vCPUs (AMD EPYC).", "PBEsol single point, with a search for lower electronic states, in the DFT code, 5 runs (143 to 144 atoms): 28 to 35 s each on one H100.", "RPBE stresses of the perfect crystal, for its lattice, in the DFT code (1 atoms): 5 s on 16 vCPUs (AMD EPYC).", "RPBE single point, with a search for lower electronic states, in the DFT code, 5 runs (143 to 144 atoms): 30 to 38 s each on one H100.", "r²SCAN single point, with a search for lower electronic states, in the DFT code, 2 runs (108 to 144 atoms): 49 to 61 s each on one H200.", "r²SCAN relaxations of forms, paths and saddles in the DFT code, 5 runs (107 to 108 atoms): 470 to 850 s each on 8 vCPUs (AMD EPYC 9755).", "r²SCAN single point, with a search for lower electronic states, in the DFT code, 5 runs (107 to 108 atoms): 399 to 514 s each on 16 vCPUs (AMD EPYC).", "PBEsol single point, with a search for lower electronic states, in the DFT code, 4 runs (107 to 108 atoms): 206 to 289 s each on 8 vCPUs (AMD EPYC, AMD EPYC 9755).", "RPBE single point, with a search for lower electronic states, in the DFT code, 4 runs (107 to 108 atoms): 249 to 327 s each on 8 vCPUs (AMD EPYC)."]}